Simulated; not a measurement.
{"material": "amorphous Si₇₈Sc₂₂ oxide", "family": "silicate, aluminate and oxynitride glasses", "design": {"Al": 0, "Mg": 0, "Sr": 0, "La": 0, "Y": 0, "Sc": 22, "Ta": 0, "Ti": 0, "nitrogen": 0}, "nominal_atomic_percent": {"Si": 26.99, "Sc": 7.61, "O": 65.4}, "method": "One small cell of this glass, which a learned potential quenched from the melt. r²SCAN in the DFT code relaxed the atoms without spin, in a cell whose volume the potential had set, and HSE06 was run on the result. A gap lies between a cell's highest filled and lowest empty levels at Γ, so tail and defect states count. The formation energy is from the elements' crystals and O₂ and N₂ molecules, with no correction. The quench is many orders of magnitude faster than any real melt's, and the glass has no hydrogen or pores, so a deposited film may be denser or lighter. This composition may crystallise or unmix when it is really melted.", "check_against_measurements": "None of these values has been checked against measurements.", "atoms_in_the_cell": {"O": 51, "Sc": 6, "Si": 21}, "shows_crystalline_order": false, "formation_energy_ev_per_atom": -3.068, "r2scan_gap_ev": 4.7, "hse06_gap_ev": 6.055, "relaxation": {"converged": true, "steps": 10, "energy_change_ev": -0.133, "largest_force_left_ev_per_angstrom": 0.017}, "structure_from_the_learned_potential": {"cubic_cell_side_angstrom": 10.41, "positions_angstrom": {"O": [[0.034, 3.517, 3.0], [6.981, 7.914, 9.625], [0.251, 3.094, 5.565], [7.601, 2.731, 7.973], [6.993, 1.259, 4.407], [1.544, 9.147, 4.193], [3.708, 10.136, 8.672], [5.647, 3.34, 3.41], [1.002, 5.016, 7.394], [1.529, 5.38, 9.995], [9.085, 7.354, 5.955], [5.208, 1.948, 8.836], [8.679, 9.908, 5.449], [4.379, 0.774, 0.568], [0.411, 1.063, 3.688], [6.234, 9.18, 4.833], [2.389, 2.647, 4.151], [8.1, 4.953, 9.315], [4.243, 6.968, 3.568], [7.376, 2.176, 0.069], [8.246, 4.943, 6.551], [2.655, 2.099, 9.514], [7.921, 9.842, 2.818], [1.842, 7.445, 8.338], [8.953, 8.926, 8.043], [6.863, 6.339, 4.738], [10.362, 9.436, 2.149], [5.628, 6.297, 1.608], [2.404, 0.036, 2.129], [4.557, 5.422, 5.62], [0.583, 9.164, 6.608], [7.082, 0.154, 8.752], [8.684, 4.828, 1.568], [0.867, 0.233, 9.366], [3.495, 5.498, 8.177], [0.198, 2.498, 0.228], [8.802, 9.559, 0.133], [4.762, 0.767, 3.099], [8.442, 7.528, 1.705], [0.439, 2.518, 8.098], [5.2, 7.227, 7.299], [2.351, 0.63, 5.876], [3.003, 6.8, 1.198], [4.541, 8.871, 1.747], [4.646, 1.943, 5.401], [9.286, 5.542, 4.119], [2.624, 3.074, 6.714], [0.634, 7.711, 0.305], [5.94, 4.726, 7.838], [3.243, 8.606, 6.136], [0.707, 5.837, 2.144]], "Sc": [[0.421, 8.835, 9.171], [3.689, 8.333, 8.097], [5.467, 5.235, 3.764], [8.888, 3.395, 0.126], [5.065, 7.736, 5.277], [7.414, 6.391, 0.533]], "Si": [[9.848, 4.997, 2.709], [4.015, 0.002, 1.91], [1.048, 3.44, 6.943], [1.947, 9.491, 5.707], [9.378, 8.851, 6.421], [7.805, 9.226, 9.271], [7.513, 4.375, 7.889], [8.856, 9.066, 1.735], [8.348, 6.038, 5.334], [1.076, 10.16, 3.004], [5.541, 1.86, 4.025], [1.924, 5.806, 8.477], [4.344, 7.272, 1.969], [6.799, 1.745, 9.044], [3.061, 2.056, 5.539], [0.745, 2.593, 4.085], [1.447, 6.452, 0.847], [3.951, 1.126, 9.458], [1.046, 1.817, 9.464], [7.447, 10.109, 4.359], [4.788, 5.615, 7.191]]}}, "structure_relaxed_by_dft": {"cubic_cell_side_angstrom": 10.41, "positions_angstrom": {"O": [[0.129, 3.571, 3.009], [7.034, 7.86, 9.602], [0.311, 3.119, 5.583], [7.514, 2.701, 7.911], [6.997, 1.24, 4.378], [1.591, 9.201, 4.153], [3.692, 10.034, 8.777], [5.632, 3.31, 3.441], [1.096, 5.054, 7.365], [1.518, 5.435, 9.981], [9.019, 7.353, 5.951], [5.16, 1.879, 8.8], [8.689, 9.898, 5.386], [4.441, 0.771, 0.591], [0.421, 1.107, 3.683], [6.245, 9.152, 4.777], [2.439, 2.634, 4.197], [8.13, 4.85, 9.348], [4.242, 6.912, 3.554], [7.359, 2.112, 0.012], [8.243, 4.936, 6.587], [2.639, 2.029, 9.553], [7.897, 9.821, 2.765], [1.795, 7.5, 8.338], [8.949, 8.921, 8.017], [6.849, 6.281, 4.741], [10.352, 9.465, 2.16], [5.632, 6.338, 1.548], [2.382, 0.095, 2.068], [4.528, 5.385, 5.663], [0.56, 9.146, 6.556], [7.031, 0.1, 8.705], [8.671, 4.796, 1.626], [0.808, 0.257, 9.254], [3.545, 5.736, 8.22], [0.157, 2.429, 0.269], [8.79, 9.585, 0.101], [4.716, 0.74, 3.156], [8.479, 7.516, 1.663], [0.45, 2.637, 8.16], [5.263, 7.284, 7.218], [2.342, 0.631, 5.928], [3.003, 6.818, 1.195], [4.509, 8.872, 1.802], [4.675, 1.901, 5.452], [9.302, 5.535, 4.151], [2.669, 3.062, 6.765], [0.669, 7.784, 0.308], [5.953, 4.792, 7.912], [3.217, 8.594, 6.125], [0.676, 5.893, 2.124]], "Sc": [[0.395, 8.861, 9.154], [3.688, 8.269, 8.073], [5.423, 5.183, 3.834], [8.852, 3.331, 0.217], [5.041, 7.762, 5.221], [7.414, 6.371, 0.531]], "Si": [[9.859, 5.018, 2.726], [4.002, 0.008, 1.92], [1.101, 3.468, 6.961], [1.932, 9.499, 5.692], [9.357, 8.85, 6.395], [7.803, 9.207, 9.244], [7.51, 4.339, 7.917], [8.865, 9.064, 1.695], [8.33, 6.011, 5.35], [1.078, 10.209, 2.979], [5.526, 1.832, 4.05], [1.933, 5.875, 8.478], [4.354, 7.267, 1.968], [6.76, 1.699, 8.993], [3.09, 2.039, 5.585], [0.802, 2.623, 4.1], [1.444, 6.503, 0.842], [3.939, 1.063, 9.491], [1.022, 1.825, 9.477], [7.453, 10.096, 4.304], [4.837, 5.678, 7.207]]}}, "run_times": ["a learned potential's quench at 7 K/ps in LAMMPS, 4 melts to a run, 4 runs (399 to 401 atoms): 2,831 to 3,118 s each on 4 vCPUs (AMD EPYC, Intel Xeon).", "a learned potential's quench of 6 small cells in LAMMPS (81 atoms): 155 s on 4 vCPUs (AMD EPYC).", "r²SCAN relaxation, 6 runs (78 to 81 atoms): 39 to 71 s each on 16 vCPUs (AMD EPYC, Intel Xeon).", "r²SCAN single point, 6 runs (78 to 81 atoms): 5 to 8 s each on 16 vCPUs (AMD EPYC, Intel Xeon).", "HSE06 single point, 6 runs (78 to 81 atoms): 11 to 17 s each on 16 vCPUs (AMD EPYC)."]}